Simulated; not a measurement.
{"formula": "NaB13C2", "space_group": "Imma", "property": "orbital make-up of the electronic states", "method": {"name": "r²SCAN, with Löwdin's projections of the states", "program": "our DFT code", "known_error": "In our tests on 61 crystals, our DFT code and VASP agreed within 0.05 eV on a centre and 1 point on a share nine times in ten, but another choice of orbitals often changes a share by 10 to 60% of itself, and typically moves a centre by 0.1 eV, or by 0.3 for an early metal's d and 0.7 for a metal's p."}, "notes": ["Our DFT code projects the states on free atoms' orbitals, made orthogonal by Löwdin's method, and our own script averages over energy, so counts and shares are approximate.", "A shell's centre is the mean energy of the middle 80% of its filled states, over all its element's atoms, and its marks are the means around their 10% and 90% points. Its count includes its share of the bonds, so a formally empty shell has one too.", "Energies are from the valence-band top, and states are counted down to −17 eV. A shell may have gaps between its marks, so its centre is a mean and needn't be a level. Weight in a distant band can pull a mark far out, and the centre too.", "The shares of the highest filled and the lowest empty state are means over any states that are degenerate with them. Those within 0.3 eV can differ, since a flatter band nearby can outweigh that state.", "The rest of the states lies in shells that aren't named, such as most elements' outer s, or in no orbital, as between the atoms. Most metals' empty p shells aren't projected on, so their neighbours' counts and shares take in part of that weight.", "The remaining notes are on the crystal's structure and ground state.", "The gap in r²SCAN is typically 20 to 30% too narrow, by our tests."], "structure": {"cell": {"a": 5.66, "b": 10.917, "c": 8.07}, "sites": [["Na", "4e", 0, 0.25, 0.1592], ["B", "4e", 0, 0.25, 0.8551], ["B", "8h", 0, 0.0744, 0.6756], ["B", "8h", 0, 0.1661, 0.4855], ["B", "16j", 0.1608, 0.0664, 0.3407], ["B", "16j", 0.2465, 0.0717, 0.9487], ["C", "8h", 0, 0.1205, 0.8686]], "relaxed_in": "r²SCAN", "starting_structure": "a guess, made by putting other elements into another crystal's structure, and relaxing or resizing it with learned potentials"}, "values": {"filled_shells": {"B 2p": {"electrons_per_atom": 2.3, "centre_eV": null, "lower_mark_eV": null, "upper_mark_eV": -1.0}, "C 2p": {"electrons_per_atom": 3.5, "centre_eV": -4.43, "lower_mark_eV": -8.5, "upper_mark_eV": -1.5}}, "shares_within_0.3_eV_of_the_valence_band_top_percent": {"B 2p": 90, "C 2p": 5, "the rest": 5}, "shares_within_0.3_eV_of_the_conduction_band_bottom_percent": {"B 2p": 82, "C 2p": 4, "the rest": 14}, "shares_of_the_highest_filled_state_percent": {"B 2p": 87, "C 2p": 7, "the rest": 6}, "shares_of_the_lowest_empty_state_percent": {"B 2p": 82, "C 2p": 6, "the rest": 12}}, "ground_state": {"method": "r²SCAN", "program": "our DFT code", "energy_above_hull_meV_per_atom": 0, "magnetic_order": "none"}, "notes_on_the_results": {"notes": ["Part of B 2p lies far down, among the s bands, which pull its lower mark down to −11.7 eV, and can pull its centre too, which comes out at −4.63 eV, so neither is given as a value."]}, "run_times": {"this_property": ["Our DFT code, r²SCAN single point with density of states (32 atoms, 6×6×6 k-mesh, 12×12×12 k-mesh for the density of states): 26 s on 16 vCPUs (AMD EPYC)."]}}